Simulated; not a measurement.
{"material": "Fm-3m ZrN(100) on P4/nmm BaHCl(001)", "family": "metals on semiconductors and insulators", "design": {"substrate": "BaHCl", "film": "ZrN", "fit": 1}, "method": "One abrupt interface between two stoichiometric slabs in vacuum, at 0 K, with the film strained to the substrate. Indices are on the axes of each space group's standard setting. Each crystal was relaxed beforehand in r²SCAN+rVV10 in VASP. The learned potential PET-MAD ranked its faces and endings, and with D3 chose the arrangement, and but for magnetic metals and some other magnets set the film's thinning and inner displacements and each slab's far face, which DFT holds as they are. r²SCAN+rVV10 in our DFT code (PAW, 480 eV, dipole correction) relaxed up to 6 Å on each side of the interface, and the same atoms of each slab alone, for up to three pairs of endings. The values are those of the pair with the highest work of separation less the cost of its two cuts, which is the potential's less what the bare slabs gain in DFT. Band edges are those of the unstrained bulk crystals in HSE06, plus any spin–orbit shift from r²SCAN in VASP, lined up by the atoms' potentials in each slab's middle, and followed to the interface along any field there.", "check_against_measurements": {"summary": "The barriers were compared with published measurements on 249 pairs, whatever face was measured and with a pair's two barriers related by its measured gap, and were 0.45 eV off for electrons and 0.53 for holes (root mean square), with the largest misses on wide gaps. Their differences between two substrates under one metal beat predicting none, though for electrons only narrowly without the gaps of over 5 eV, but those between two metals on one substrate didn't: they were 0.44 eV off against 0.38, though 70% of those measured at 0.2 eV or more had the right sign. The works were compared with those of 62 pairs, mostly from liquid drops on ceramics or glass and then raised by 28% (the median by which the solid metals' calculated surface energies exceed their liquids' measured surface tensions), and were 0.76 J/m² too high on average, most of all on nitrides, SiC and diamond, and their differences were worse than predicting none (1.04 against 0.54 J/m²). The dipole is unchecked. Where two metals' barriers were calculated to differ by 0.65 eV or more, the measured difference was typically a third of that, so a ranking of metals is the calculation's, and may not hold in real contacts. The 25 electron barriers that were calculated at 0.6 eV or less, with 1.5 eV or more for holes, were 0.5 eV too low on average. About a fifth of the library was added after this comparison: most of its magnets, ordered alloys and semimetals, every crystal of over 24 atoms, and those with Pr, Nd or a noble gas. Eleven electron barriers with those metals, seven of them Cr's, were then 0.77 eV off, or 0.43 without Cr on BN, which was 2.2 eV too low. Three more were stopped unfinished.", "properties": {"electron barrier": {"bar": "missed, with an error in a change of substrate of 0.63 eV, against a bar of 0.40 and 1.31 for predicting no change", "least_change_taken_as_resolved": "0.65 eV"}, "hole barrier": {"bar": "missed, with an error in a change of substrate of 0.80 eV, against a bar of 0.40 and 1.71 for predicting no change", "least_change_taken_as_resolved": "0.8 eV"}}, "failed": {"a barrier's change between two metals on one substrate": "an error of 0.44 eV, against a bar of 0.40 and 0.38 for predicting no change", "work of separation": "an error in a change of 1.04 J/m², against a bar of 0.45 and 0.54 for predicting no change"}}, "known_limit": "Against measurements of liquid metals on crystals with a gap, this method's works of separation did worse than predicting no change. They are those of ideal, clean faces, and can be many times the measured ones, above all on diamond, SiC and nitrides.", "warnings": ["Nothing tests how far the two crystals would react in time, or whether this interface could be grown. Other faces, endings or oxygen contents can give very different values."], "caution": "Some of these results are doubtful; see the notes after them.", "substrate": {"formula": "BaHCl", "space_group": "P4/nmm", "lattice_lengths_A": [4.369, 4.369, 7.188], "face": "(001)", "cells_in_the_ending": 1, "outer_planes_before_relaxing": "Cl, Ba at 1.0 Å, H₂ at 2.5 Å", "on_the_relaxed_bare_face": "each element's outermost atom lies at a depth of 0.0 Å for Cl, 1.0 Å for Ba and 2.5 Å for H", "hse06_gap_eV": 4.43, "r2scan_rvv10_gap_without_spin_orbit_coupling_eV": 3.65, "spin_orbit_coupling_included": true, "bare_ionisation_energy_eV": 6.41, "bare_electron_affinity_eV": 1.98}, "film": {"formula": "ZrN", "space_group": "Fm-3m", "lattice_lengths_A": [4.58, 4.58, 4.58], "face": "(100)", "cells_in_the_ending": 1, "outer_planes_before_relaxing": "ZrN, ZrN at 2.3 Å", "on_the_relaxed_bare_face": "each element's outermost atom lies at a depth of 0.0 Å for N and 0.2 Å for Zr", "note": "The lattice lengths are the unstrained crystal's, and the bare levels the strained film's.", "bare_work_function_eV": 2.16}, "fit": "9 cells of ZrN(100) on 5 of BaHCl(001), with [01-1] along [120], in 95.4 Å² and 198 atoms; the film is strained by +0.5% and +0.5% in the plane and +0.1% along its normal", "values": {"electron_barrier_eV": 0.25, "hole_barrier_eV": 4.18, "work_of_separation_J_per_m2": 0.45, "shortest_distance_across_A": 2.92, "interface_dipole_eV": -0.07}, "standard_errors": {"electron_barrier_eV": 0.2, "hole_barrier_eV": 0.2, "interface_dipole_eV": 0.2}, "definitions": {"electron_barrier_eV": "The substrate's conduction edge less the Fermi level.", "hole_barrier_eV": "The Fermi level less the substrate's valence edge.", "work_of_separation_J_per_m2": "The energy to part the interface into two relaxed slabs, with the film still strained.", "shortest_distance_across_A": "The shortest distance between an atom of the substrate and one of the film.", "interface_dipole_eV": "How far joining raises the film's levels against the substrate's, from where a common vacuum level puts them.", "standard_errors": "Rough allowances for tied endings, a field in a slab, charge in r²SCAN's bands or a semimetal's gap on the k-mesh. They aren't statistical, and leave out the method's own error."}, "search": ["the learned potential PET-MAD, with D3's dispersion, relaxed 32 placings, and has a work of separation of 0.52 J/m² for this one", "BaHCl ends, before relaxing and in one cell of its face, in Cl, Ba at 1.0 Å, H₂ at 2.5 Å", "ZrN ends, before relaxing and in one cell of its face, in ZrN, ZrN at 2.3 Å"], "other_endings": [], "bonding": "shortest distance across 2.92 Å (Zr–Cl, the film's atom first); contacts within 1.17 times their covalent radii and 0.7 Å of both atoms' shortest: Zr–Cl 4.2 per nm² at 2.92–3.03 Å, Zr–Ba 5.2 per nm² at 3.97–4.25 Å", "structure": {"cell_A": [[4.369, 8.738, 0.0], [-8.738, 4.369, 0.0], [0.0, 0.0, 48.0]], "symbols": "Cl Ba H H Ba Cl Cl Ba H H Ba Cl Cl Ba H H Ba Cl Cl Ba H H Ba Cl Cl Ba H H Ba Cl Cl Ba H H Ba Cl Cl Ba H H Ba Cl Cl Ba H H Ba Cl Cl Ba H H Ba Cl Cl Ba H H Ba Cl Cl Ba H H Ba Cl Cl Ba H H Ba Cl Cl Ba H H Ba Cl Cl Ba H H Ba Cl Cl Ba H H Ba Cl Zr N Zr N Zr N Zr N Zr N Zr N Zr N Zr N Zr N Zr N Zr N Zr N Zr N Zr N Zr N Zr N Zr N Zr N Zr N Zr N Zr N Zr N Zr N Zr N Zr N Zr N Zr N Zr N Zr N Zr N Zr N Zr N Zr N Zr N Zr N Zr N Zr N Zr N Zr N Zr N Zr N Zr N Zr N Zr N Zr N Zr N Zr N Zr N Zr N Zr N Zr N Zr N Zr N Zr N", "substrate_atoms": 90, "positions_from_the_learned_potential_A": [[-2.18, 4.37, 7.14], [-4.37, 6.55, 8.18], [-4.37, 4.37, 9.67], [-2.19, 6.55, 9.67], [-2.19, 4.37, 11.16], [-4.37, 6.55, 12.15], [-2.18, 4.37, 14.36], [-4.37, 6.55, 15.35], [-4.37, 4.37, 16.85], [-2.18, 6.55, 16.85], [-2.18, 4.37, 18.35], [-4.37, 6.55, 19.34], [-2.18, 4.37, 21.54], [-4.37, 6.57, 22.49], [-4.37, 4.42, 24.0], [-2.19, 6.56, 24.01], [-2.2, 4.37, 25.46], [-4.24, 6.68, 26.54], [-2.18, 8.74, 7.14], [-4.37, 10.92, 8.18], [-4.37, 8.73, 9.67], [-2.19, 10.92, 9.67], [-2.19, 8.74, 11.16], [-4.37, 10.92, 12.15], [-2.18, 8.74, 14.36], [-4.37, 10.92, 15.35], [-4.37, 8.74, 16.85], [-2.18, 10.92, 16.85], [-2.18, 8.74, 18.35], [-4.37, 10.92, 19.34], [-2.18, 8.74, 21.54], [-4.38, 10.92, 22.5], [-4.37, 8.75, 24.05], [-2.23, 10.91, 24.02], [-2.17, 8.74, 25.5], [-4.52, 11.02, 26.55], [-6.55, 4.37, 7.14], [0.0, 2.18, 8.18], [-4.37, 13.1, 9.67], [-6.56, 6.55, 9.67], [-6.56, 4.37, 11.16], [0.0, 2.18, 12.15], [-6.55, 4.37, 14.36], [0.0, 2.18, 15.35], [0.0, 0.0, 16.85], [-6.55, 6.55, 16.85], [-6.55, 4.37, 18.35], [0.0, 2.18, 19.34], [-6.55, 4.37, 21.54], [0.01, 2.18, 22.49], [4.36, 8.72, 24.01], [-6.53, 6.55, 24.04], [-6.55, 4.35, 25.47], [0.12, 2.0, 26.55], [2.19, 4.37, 7.14], [0.0, 6.55, 8.18], [-0.0, 4.37, 9.67], [2.18, 6.55, 9.67], [2.18, 4.37, 11.16], [-0.0, 6.55, 12.15], [2.18, 4.37, 14.36], [-0.0, 6.55, 15.35], [0.0, 4.37, 16.85], [2.18, 6.55, 16.85], [2.18, 4.37, 18.35], [-0.0, 6.55, 19.34], [2.18, 4.37, 21.54], [-0.01, 6.55, 22.5], [0.0, 4.34, 24.03], [2.16, 6.54, 24.04], [2.18, 4.36, 25.51], [-0.15, 6.41, 26.54], [2.19, 8.74, 7.14], [-4.37, 2.18, 8.18], [-0.0, 8.73, 9.67], [-2.19, 2.18, 9.67], [2.18, 8.74, 11.16], [-4.37, 2.18, 12.15], [2.18, 8.74, 14.36], [-4.37, 2.18, 15.35], [0.0, 8.74, 16.85], [-2.18, 2.18, 16.85], [2.18, 8.74, 18.35], [-4.37, 2.18, 19.34], [2.18, 8.74, 21.54], [-4.37, 2.19, 22.53], [-0.01, 8.7, 24.03], [-2.14, 2.17, 24.01], [2.19, 8.75, 25.5], [-4.34, 2.24, 26.26], [-0.09, 10.79, 40.66], [-5.19, 4.23, 40.86], [-2.28, 10.06, 38.48], [-0.09, 10.79, 38.51], [-0.09, 10.79, 36.21], [0.64, 8.6, 36.21], [-2.28, 10.06, 33.92], [-0.09, 10.79, 33.92], [-0.09, 10.78, 31.66], [-2.28, 10.06, 31.62], [-2.28, 10.07, 29.49], [-0.09, 10.78, 29.36], [-3.0, 4.96, 40.66], [-3.73, 7.15, 40.86], [-5.19, 4.23, 38.48], [-3.0, 4.96, 38.51], [-3.0, 4.96, 36.21], [-2.28, 2.78, 36.21], [-5.19, 4.24, 33.92], [-3.0, 4.96, 33.92], [-3.0, 4.98, 31.62], [-5.19, 4.23, 31.62], [-5.18, 4.22, 29.48], [-3.0, 4.94, 29.25], [-1.55, 7.88, 40.66], [-2.27, 10.06, 40.86], [-3.73, 7.15, 38.48], [-1.55, 7.87, 38.51], [-1.55, 7.88, 36.21], [-0.82, 5.69, 36.21], [-3.73, 7.15, 33.92], [-1.55, 7.88, 33.92], [-1.56, 7.86, 31.63], [-3.74, 7.14, 31.6], [-3.76, 7.13, 29.39], [-1.56, 7.89, 29.26], [2.82, 9.33, 40.66], [-2.27, 2.78, 40.86], [0.63, 8.6, 38.48], [2.82, 9.33, 38.51], [2.82, 9.33, 36.21], [3.55, 7.15, 36.21], [0.64, 8.6, 33.92], [2.82, 9.33, 33.92], [2.83, 9.32, 31.62], [0.64, 8.6, 31.62], [0.63, 8.6, 29.48], [2.8, 9.32, 29.24], [-0.09, 3.51, 40.66], [-0.82, 5.69, 40.86], [-2.28, 2.78, 38.48], [-0.09, 3.51, 38.51], [-0.09, 3.51, 36.21], [0.64, 1.32, 36.21], [-2.28, 2.78, 33.92], [-0.09, 3.51, 33.92], [-0.1, 3.51, 31.64], [-2.28, 2.78, 31.62], [-2.29, 2.77, 29.48], [-0.09, 3.53, 29.32], [1.36, 6.42, 40.66], [0.64, 8.6, 40.86], [-0.82, 5.69, 38.48], [1.37, 6.42, 38.51], [1.36, 6.42, 36.21], [2.09, 4.24, 36.21], [-0.82, 5.69, 33.92], [1.36, 6.42, 33.92], [1.37, 6.43, 31.64], [-0.82, 5.69, 31.6], [-0.79, 5.71, 29.4], [1.39, 6.41, 29.32], [-3.0, 12.24, 40.66], [0.64, 1.32, 40.86], [3.55, 7.15, 38.48], [-3.0, 12.24, 38.51], [-3.0, 12.25, 36.21], [-2.28, 10.06, 36.21], [3.55, 7.15, 33.92], [-3.0, 12.25, 33.92], [-3.02, 12.26, 31.63], [3.55, 7.14, 31.6], [-5.16, 11.49, 29.4], [-2.98, 12.25, 29.27], [-5.92, 6.42, 40.66], [2.09, 4.23, 40.86], [0.63, 1.32, 38.48], [-5.92, 6.42, 38.51], [-5.92, 6.42, 36.21], [-5.19, 4.24, 36.21], [0.64, 1.32, 33.92], [-5.92, 6.42, 33.92], [-5.92, 6.41, 31.64], [0.63, 1.33, 31.6], [0.62, 1.36, 29.39], [-5.94, 6.42, 29.31], [-4.46, 9.33, 40.66], [3.55, 7.15, 40.86], [2.09, 4.23, 38.48], [-4.46, 9.33, 38.51], [-4.46, 9.33, 36.21], [-3.73, 7.15, 36.21], [2.09, 4.24, 33.92], [-4.46, 9.33, 33.92], [-4.46, 9.33, 31.64], [2.09, 4.23, 31.62], [2.09, 4.23, 29.51], [-4.46, 9.31, 29.31]], "relaxed_positions_A": [[-2.18, 4.37, 7.14], [-4.37, 6.55, 8.18], [-4.37, 4.37, 9.67], [-2.19, 6.55, 9.67], [-2.19, 4.37, 11.16], [-4.37, 6.55, 12.15], [-2.18, 4.37, 14.36], [-4.37, 6.55, 15.35], [-4.37, 4.37, 16.85], [-2.18, 6.55, 16.85], [-2.18, 4.37, 18.35], [-4.37, 6.55, 19.34], [-2.18, 4.37, 21.54], [-4.37, 6.57, 22.51], [-4.37, 4.42, 24.02], [-2.19, 6.55, 24.03], [-2.2, 4.37, 25.51], [-4.27, 6.65, 26.54], [-2.18, 8.74, 7.14], [-4.37, 10.92, 8.18], [-4.37, 8.73, 9.67], [-2.19, 10.92, 9.67], [-2.19, 8.74, 11.16], [-4.37, 10.92, 12.15], [-2.18, 8.74, 14.36], [-4.37, 10.92, 15.35], [-4.37, 8.74, 16.85], [-2.18, 10.92, 16.85], [-2.18, 8.74, 18.35], [-4.37, 10.92, 19.34], [-2.18, 8.74, 21.54], [-4.39, 10.92, 22.52], [-4.37, 8.75, 24.05], [-2.24, 10.92, 24.03], [-2.18, 8.72, 25.52], [-4.5, 11.0, 26.54], [-6.55, 4.37, 7.14], [0.0, 2.18, 8.18], [-4.37, 13.1, 9.67], [-6.56, 6.55, 9.67], [-6.56, 4.37, 11.16], [0.0, 2.18, 12.15], [-6.55, 4.37, 14.36], [0.0, 2.18, 15.35], [0.0, 0.0, 16.85], [-6.55, 6.55, 16.85], [-6.55, 4.37, 18.35], [0.0, 2.18, 19.34], [-6.55, 4.37, 21.54], [0.01, 2.17, 22.52], [4.36, 8.73, 24.03], [-6.53, 6.55, 24.04], [-6.56, 4.35, 25.5], [0.1, 2.04, 26.53], [2.19, 4.37, 7.14], [0.0, 6.55, 8.18], [-0.0, 4.37, 9.67], [2.18, 6.55, 9.67], [2.18, 4.37, 11.16], [0.0, 6.55, 12.15], [2.18, 4.37, 14.36], [0.0, 6.55, 15.35], [0.0, 4.37, 16.85], [2.18, 6.55, 16.85], [2.18, 4.37, 18.35], [0.0, 6.55, 19.34], [2.18, 4.37, 21.54], [-0.01, 6.54, 22.52], [-0.0, 4.34, 24.04], [2.16, 6.55, 24.05], [2.18, 4.36, 25.51], [-0.12, 6.44, 26.52], [2.19, 8.74, 7.14], [-4.37, 2.18, 8.18], [-0.0, 8.73, 9.67], [-2.19, 2.18, 9.67], [2.18, 8.74, 11.16], [-4.37, 2.18, 12.15], [2.18, 8.74, 14.36], [-4.37, 2.18, 15.35], [0.0, 8.74, 16.85], [-2.18, 2.18, 16.85], [2.18, 8.74, 18.35], [-4.37, 2.18, 19.34], [2.18, 8.74, 21.54], [-4.37, 2.18, 22.58], [-0.0, 8.68, 24.03], [-2.13, 2.18, 24.03], [2.19, 8.74, 25.53], [-4.36, 2.2, 26.24], [-0.09, 10.8, 40.62], [-5.18, 4.24, 40.82], [-2.27, 10.07, 38.44], [-0.09, 10.8, 38.47], [-0.09, 10.8, 36.17], [0.64, 8.61, 36.17], [-2.27, 10.07, 33.87], [-0.09, 10.8, 33.87], [-0.08, 10.79, 31.66], [-2.26, 10.07, 31.57], [-2.27, 10.08, 29.45], [-0.09, 10.8, 29.39], [-3.0, 4.97, 40.62], [-3.72, 7.16, 40.82], [-5.18, 4.24, 38.44], [-3.0, 4.97, 38.47], [-3.0, 4.97, 36.17], [-2.27, 2.79, 36.17], [-5.18, 4.24, 33.87], [-3.0, 4.97, 33.87], [-2.98, 5.0, 31.63], [-5.18, 4.23, 31.57], [-5.18, 4.24, 29.45], [-3.0, 4.94, 29.24], [-1.54, 7.88, 40.62], [-2.27, 10.07, 40.82], [-3.73, 7.16, 38.44], [-1.54, 7.88, 38.47], [-1.54, 7.88, 36.17], [-0.81, 5.7, 36.17], [-3.73, 7.16, 33.87], [-1.54, 7.88, 33.87], [-1.57, 7.86, 31.63], [-3.75, 7.17, 31.56], [-3.74, 7.14, 29.37], [-1.54, 7.91, 29.25], [2.83, 9.34, 40.62], [-2.27, 2.79, 40.82], [0.64, 8.61, 38.44], [2.83, 9.34, 38.47], [2.83, 9.34, 36.17], [3.55, 7.16, 36.17], [0.64, 8.61, 33.87], [2.83, 9.34, 33.87], [2.85, 9.32, 31.63], [0.64, 8.62, 31.57], [0.64, 8.61, 29.45], [2.8, 9.34, 29.23], [-0.09, 3.52, 40.62], [-0.81, 5.7, 40.82], [-2.27, 2.79, 38.44], [-0.09, 3.51, 38.47], [-0.09, 3.52, 36.17], [0.64, 1.33, 36.17], [-2.27, 2.79, 33.87], [-0.09, 3.52, 33.87], [-0.11, 3.51, 31.64], [-2.28, 2.79, 31.57], [-2.28, 2.78, 29.45], [-0.08, 3.54, 29.34], [1.37, 6.43, 40.62], [0.64, 8.61, 40.82], [-0.82, 5.7, 38.44], [1.37, 6.43, 38.47], [1.37, 6.43, 36.17], [2.1, 4.24, 36.17], [-0.81, 5.7, 33.87], [1.37, 6.43, 33.87], [1.38, 6.45, 31.64], [-0.79, 5.69, 31.56], [-0.8, 5.73, 29.38], [1.39, 6.42, 29.34], [-3.0, 12.25, 40.62], [0.64, 1.33, 40.82], [3.55, 7.16, 38.44], [-3.0, 12.25, 38.47], [-3.0, 12.25, 36.17], [-2.27, 10.07, 36.17], [3.55, 7.16, 33.87], [-3.0, 12.25, 33.87], [-3.03, 12.28, 31.63], [3.55, 7.13, 31.56], [-5.16, 11.52, 29.37], [-2.97, 12.26, 29.26], [-5.91, 6.43, 40.62], [2.1, 4.24, 40.82], [0.64, 1.33, 38.44], [-5.91, 6.43, 38.47], [-5.91, 6.43, 36.17], [-5.18, 4.24, 36.17], [0.64, 1.33, 33.87], [-5.91, 6.43, 33.87], [-5.91, 6.41, 31.64], [0.65, 1.35, 31.56], [0.62, 1.35, 29.38], [-5.94, 6.43, 29.33], [-4.46, 9.34, 40.62], [3.56, 7.16, 40.82], [2.1, 4.24, 38.44], [-4.45, 9.34, 38.47], [-4.46, 9.34, 36.17], [-3.73, 7.16, 36.17], [2.1, 4.24, 33.87], [-4.46, 9.34, 33.87], [-4.44, 9.34, 31.64], [2.1, 4.24, 31.57], [2.1, 4.24, 29.48], [-4.46, 9.32, 29.33]], "largest_force_eV_per_A": 0.077}, "notes_on_the_results": {"warnings": ["The Fermi level has reached r²SCAN's own conduction band, whose carriers hold it back, so the barriers are less sure. The edges are read just behind the relaxed atoms."]}, "run_times": ["structure search with the learned potential PET-MAD and D3 (198 atoms): 135 s on 16 vCPUs (AMD EPYC).", "r²SCAN+rVV10 potentials and edges of a bulk crystal in our DFT code (6 atoms): 5 s on 16 vCPUs (AMD EPYC).", "HSE06 band edges of a bulk crystal in our DFT code (6 atoms): 6 s on 16 vCPUs (AMD EPYC).", "r²SCAN+rVV10 relaxation of a slab in our DFT code, 3 runs (90 to 198 atoms): 65 to 692 s each on 16 vCPUs (Intel Xeon).", "r²SCAN+rVV10 single point of a slab in our DFT code (198 atoms): 276 s on 60 vCPUs (Intel Xeon).", "r²SCAN+rVV10 single point of a slab in our DFT code, 2 runs (90 to 108 atoms): 82 to 119 s each on 16 vCPUs (Intel Xeon)."]}